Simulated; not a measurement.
{"formula": "Rb2CrTe3O12", "space_group": "R-3m", "property": "band gap", "method": {"name": "HSE06, without phonons or spin–orbit coupling, but for the values that name the coupling", "program": "dft", "known_error": "In our tests on 44 magnetic insulators of 3d metals, HSE06 missed the measured gap, mostly an edge of absorption, by 0.7 eV on average, and was usually too wide."}, "notes": ["Whether the gap is direct is judged in the zone of the magnetic cell, which is twice as large as the crystal's primitive cell and folds its bands.", "HSE06 can hold up moments and open a false gap in a compound that is really a metal, as many with one d electron or a mixed valence are.", "That is with the moments along c, and is only an estimate, since a magnet's band edges may be other states in the two methods.", "The remaining notes are on the crystal's structure and ground state.", "r²SCAN can choose the wrong magnetic order, or give one to a crystal that really has none."], "caution": "The crystal's structure or ground state is in some doubt; see the notes after the results.", "structure": {"cell": {"a": 7.169, "c": 17.097}, "sites": [["Rb", "6c", 0, 0, 0.3691], ["Cr", "3a", 0, 0, 0], ["Te", "9d", 0.5, 0, 0.5], ["O", "18h", 0.1279, 0.8721, 0.9394], ["O", "18h", 0.1314, 0.8686, 0.1941]], "relaxed_in": "r²SCAN", "starting_structure": "a guess, made by putting other elements into another crystal's structure, and relaxing or resizing it with learned potentials"}, "values": {"band_gap_eV": 2.31, "gap_type": "indirect", "least_direct_gap_eV": 2.49, "band_gap_with_spin_orbit_eV": 2.31}, "ground_state": {"method": "r²SCAN", "program": "dft", "energy_above_hull_meV_per_atom": 0, "band_gap_eV": 0.41, "band_gap_with_spin_orbit_eV": 0.41, "magnetic_order": "antiferromagnetic"}, "notes_on_the_results": {"notes": ["Spin–orbit coupling doesn't change the gap in r²SCAN on this structure, and so is taken not to change HSE06's.", "The remaining notes are on the crystal's structure and ground state.", "In its magnetic order, a distortion strains the crystal by up to 0.4% and shifts atoms by up to 0.03 Å, which is averaged out in the structure that is given."]}, "run_times": {"this_property": ["HSE06 single point with band energies (36 atoms, 15 k-points, bands at 5 k-points, spin-polarised): 1.9 min on 16 vCPUs (Intel Xeon)."]}}